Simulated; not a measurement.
{"formula": "Mn2Pd9Ga", "space_group": "P4/mmm", "property": "magnetocrystalline anisotropy and orbital moments", "method": {"name": "r²SCAN with spin–orbit coupling, in the projected form, by second variation, summed by tetrahedra", "program": "dft", "known_error": "On 20 ferromagnetic metals in our tests, given their measured structures and orders, it had the measured easy direction for 16 and the anisotropy constant within a factor of two for 10, but another order can reverse its sign. r²SCAN has no unique form for spins that can tilt. On 60 random magnets with small cells, in the DFT code but with smearing, older PAW data and coarser k-meshes, the spin–orbit part in its multicollinear form, which we trust less, differed from the projected form's by a median of 21%, and had the other sign for 6. In the projected form, second variation came within 10% of self-consistent runs for 56 of the 58 of those that had both."}, "notes": ["These values belong to the calculated collinear order, which may well not be the real one, and another order would have others.", "The anisotropy field is 2K/M, the magnetic hardness is √(K/μ₀M²), and the bound on the energy product is for a coercivity as large as that field.", "The anisotropy is for 0 K, and includes the dipolar energy. We haven't tested the orbital moments against measurements.", "An element's sites are numbered as they come in the structure.", "The remaining notes are on the crystal's structure and ground state.", "r²SCAN can give a metal moments that are too large, or that the real one lacks, and can choose the wrong order."], "caution": "The crystal's structure or ground state is in some doubt; see the notes after the results.", "values": {"anisotropy_constant_MJ_per_m3": 0.2, "anisotropy_energy_meV_per_magnetic_atom": 0.11, "easy_axis": "c", "direction_is_clear_of_the_k_point_error": true, "anisotropy_field_T": 0.78, "magnetic_hardness_parameter": 0.78, "bound_on_the_energy_product_kJ_per_m3": 83, "spin_magnetisation_T": 0.64, "orbital_moments_μB": {"spins along c": {"Mn": 0.013, "Pd1": 0.002, "Pd2": 0.017, "Pd3": 0.016, "Pd4": 0.011}, "spins along a": {"Mn": 0.014, "Pd1": 0.004, "Pd2": 0.016, "Pd3": 0.017, "Pd4": 0.007}}}, "structure": {"cell": {"a": 3.908, "c": 11.605}, "sites": [["Mn", "2g", 0, 0, 0.3316], ["Pd", "1c", 0.5, 0.5, 0], ["Pd", "2e", 0, 0.5, 0.5], ["Pd", "2h", 0.5, 0.5, 0.3328], ["Pd", "4i", 0, 0.5, 0.1645], ["Ga", "1a", 0, 0, 0]], "relaxed_in": "r²SCAN", "starting_structure": "a guess, made by putting other elements into a known structure and scaling its cell"}, "ground_state": {"method": "r²SCAN", "program": "dft", "energy_above_hull_meV_per_atom": 19, "magnetic_order": "ferromagnetic", "kind_of_order_is_decided_in_this_method": false}, "notes_on_the_results": {"notes": ["Spin–orbit coupling is added to the collinear state by second variation. In r²SCAN the spin moments within atomic spheres are Mn 4.16, Pd1 0.06, Pd2 0.24, Pd3 0.22, Pd4 0.13 μB.", "The easy axis is c. Spins at right angles to it, along a, cost 0.111 meV per magnetic atom more, so K = 0.201 MJ/m³, to within about 0.047 from the k-points and how they are summed.", "In meV per magnetic atom, the energy along a less that along c is made of +0.102 from spin–orbit coupling in second variation with smearing, +0.052 from removing the smearing and −0.043 from the dipolar fields between the atoms (without a sample's shape). Half the change in each element's spin–orbit energy is Mn +0.011, Pd +0.083, Ga −0.003. That splits what two elements cause together equally between them, and would add up to the first part if second order were exact. The shares leave out what removing the smearing adds, so they are at best a rough guide to which element causes the anisotropy.", "Orbital moments are means over a site's atoms, projected on orthogonalised (Löwdin) atomic orbitals, in second variation, and positive where parallel to the atom's spin.", "The dipolar part is summed over the spin density of the run without spin–orbit coupling. It leaves out each atom's field on itself, taking an atom to be all the points that lie nearest to it.", "In its projected form, r²SCAN sees the spin density only along the direction that is being tested, so a tilt of the spins away from that direction has no exchange field.", "The finest k-mesh has 5,400 points. The directions' energies are summed on it by tetrahedra, which have no smearing but converge more slowly with the k-mesh. The density, the spin and orbital moments and the elements' shares have a Gaussian smearing of 0.1 eV. The PAW data and the cutoff, of 528 eV, are the defaults of the DFT code.", "The remaining notes are on the crystal's structure and ground state.", "The magnetic order is undecided, since the lowest states are too close to rank with confidence."]}, "run_times": {"this_property": ["r²SCAN single point (12 atoms, 200 k-points, spin-polarised): 65 s on 4 vCPUs (Intel Xeon).", "NumPy and SciPy, dipolar sum over the spin density: 13 s on 4 vCPUs (Intel Xeon).", "r²SCAN single point with force-theorem magnetic anisotropy, continued from the converged state, 2 runs (12 atoms, 200 k-points, spin-polarised): 8.1 min (1,600-point k-mesh for the non-self-consistent bands) and 17 min (5,400-point k-mesh for the non-self-consistent bands) on 4 vCPUs (Intel Xeon).", "Together these used 1.8 vCPU-hours."]}}